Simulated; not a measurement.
{"step": "SiICH2CHCH2* → CH2CHCH2* + SiI*", "face": "PtSi(011)", "method": "r²SCAN+rVV10 single points in two plane-wave PAW programs, our DFT code and VASP 6.6.1 (at 600 eV, mostly on its GW or hard potentials, with real-space projectors and from a rough start in RPBE), on a saddle and the minima on its two sides, as rev-vdW-DF2 made them from a learned potential's path. They share the slab of 96 atoms, the k-mesh and the smearing. Both values are without spin, so that they can be compared. rev-vdW-DF2 found no moment at the saddle, though r²SCAN may have a lower, magnetic state. The minima needn't be the lowest states of the reactants and products, and a star marks what is adsorbed. This tests the programs, and says nothing of the functional's own error.", "bonded": {"before": "C to 1 Si; Si to 2 Pt and 1 Si", "top": "C to 1 Si; Si to 2 Pt and 1 Si", "after": "C to 1 Si; Si to 2 Pt and 1 Si"}, "top_above_the_minimum_before_it_eV": {"our DFT code": 0.031, "VASP": 0.031, "difference": "0.000 eV, of values near zero"}, "top_above_the_minimum_after_it_eV": {"our DFT code": 0.104, "VASP": 0.107, "difference": "0.003 eV, 2.8% of their mean size"}, "run_times": ["r²SCAN+rVV10 single point on a slab in our DFT code, with a search for lower electronic states, 3 runs (106 atoms): 159 to 330 s each on 16 vCPUs (AMD EPYC, Intel Xeon)."]}